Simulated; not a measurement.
{"formula": "Ba2NiSn3", "space_group": "Fmmm", "property": "orbital make-up of the electronic states", "method": {"name": "r²SCAN, with Löwdin's projections of the states", "program": "our DFT code", "known_error": "In our tests on 61 crystals, our DFT code and VASP agreed within 0.05 eV on a centre and 1 point on a share nine times in ten, but another choice of orbitals often changes a share by 10 to 60% of itself, and typically moves a centre by 0.1 eV, or by 0.3 for an early metal's d and 0.7 for a metal's p."}, "notes": ["Our DFT code projects the states on free atoms' orbitals, made orthogonal by Löwdin's method, and our own script averages over energy, so counts and shares are approximate.", "A shell's centre is the mean energy of the middle 80% of its filled states, over all its element's atoms, and its marks are the means around their 10% and 90% points. Its count includes its share of the bonds, so a formally empty shell has one too.", "Energies are from the Fermi level, and states are counted down to −12 eV, or −17 for Ba 5p, Sn 5s and Sn 5p. A shell may have gaps between its marks, so its centre is a mean and needn't be a level. Weight in a distant band can pull a mark far out, and the centre too.", "Densities of states are of both spins, and are converged to about 5%, except beside narrow peaks and in dips. Those at the Fermi level are averaged over about 0.1 eV, so beside a steep edge they take in its tail.", "The rest of the states lies in shells that aren't named, such as most elements' outer s, or in no orbital, as between the atoms. Most metals' empty p shells aren't projected on, so their neighbours' counts and shares take in part of that weight.", "The empty d shell of Ba is projected on for the shares, and not for the counts.", "The d shell of Ba is wide enough to take in part of the neighbours' states, so its weight at the Fermi level can be too high.", "These states are calculated without spin–orbit coupling, which would split Ba 5p and Sn 5p."], "values": {"filled_shells": {"Ba 5p": {"electrons_per_atom": 6.0, "centre_eV": -13.76, "lower_mark_eV": -13.9, "upper_mark_eV": -13.6}, "Ni 3d": {"electrons_per_atom": 9.0, "centre_eV": -1.27, "lower_mark_eV": -2.1, "upper_mark_eV": -0.6}, "Sn 5s": {"electrons_per_atom": 1.6, "centre_eV": -7.21, "lower_mark_eV": -8.8, "upper_mark_eV": -3.6}, "Sn 5p": {"electrons_per_atom": 3.3, "centre_eV": -2.03, "lower_mark_eV": -5.7, "upper_mark_eV": -0.4}}, "states_at_the_fermi_level_per_eV_per_atom": 0.63, "mean_states_per_eV_per_atom_in_ranges_from_the_fermi_level": {"−1.5 to 0 eV": 1.2, "−0.3 to 0 eV": 0.7, "0 to 0.3 eV": 0.53, "0 to 1.5 eV": 0.41}, "shares_at_the_fermi_level_percent": {"Sn 5p": 41, "Ni 3d": 27, "Ba 5d": 26, "Sn 5s": 1, "the rest": 5}, "states_at_the_fermi_level_per_eV_per_atom_of_its_element": {"Ba 5d": 0.5, "Ni 3d": 1.01, "Sn 5s": 0.017, "Sn 5p": 0.52}}, "structure": {"cell": {"a": 9.296, "b": 10.347, "c": 16.181}, "sites": [["Ba", "8f", 0.25, 0.25, 0.25], ["Ba", "8h", 0, 0.258, 0], ["Ni", "8i", 0, 0, 0.1684], ["Sn", "8i", 0, 0, 0.322], ["Sn", "16n", 0.2289, 0, 0.0892]], "relaxed_in": "r²SCAN", "starting_structure": "a guess, made by putting other elements into a known structure and scaling its cell"}, "ground_state": {"method": "r²SCAN", "program": "our DFT code", "energy_above_hull_meV_per_atom": 65, "magnetic_order": "none"}, "notes_on_the_results": {"notes": ["Within 1.5 eV of the Fermi level the density of states, per eV and atom and averaged over about 0.1 eV, is highest (2.31) at −1.05 eV. It stays above half of that from −1.93 to −0.88 eV, which reaches beyond those 1.5 eV. Within 1.5 eV of the Fermi level it is lowest (0.30) at +0.35 eV."]}, "run_times": {"this_property": ["Our DFT code, r²SCAN single point with density of states, 2 runs (12 atoms, 6×6×6 k-mesh, 11×11×11 k-mesh for the density of states): 33 to 36 s each on 16 vCPUs (AMD EPYC).", "Of these, the runs added for the analysis of the shells (methods run: r²SCAN) used 8.8 vCPU-minutes.", "Of these, the runs added for the analysis of the Fermi level (methods run: r²SCAN) used 9.6 vCPU-minutes.", "A calculation may also rest on runs that weren't added for it."]}}